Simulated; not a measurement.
{"series": "Pairs of C on a site of O with a defect on a site of O in monoclinic ZrO2, at the charge +3", "what_changes": "the partner", "about": "These values are gathered from the members' own records, and the series may have further members that aren't given here. A pair of members is compared in the methods that have both. The methods disagree on it if two put it in opposite orders, each by more than any stated margin, and it's otherwise too close to tell if one is within that margin. Signs are counted likewise. A percentage is null where the mean size is within the margin. Agreement between methods doesn't show that they're right.", "quantities": [{"quantity": "the relaxation volume with the Fermi level tied to the conduction band's edge, in Å³", "methods_and_checks": ["Plane-wave PAW DFT, from supercells' stresses, with each method on its own lattice. Against measurements, and as a share of their mean size, HSE06 missed the volumes of 12 dopants in Si, Ge, GaAs and diamond by 20% on average, the pressure shifts of 16 levels in Si, Ge, GaAs and InP by 19%, and the traceless dipoles of 6 defects in Si and diamond by 26%, with every clear sign right. Most of those levels' shifts are largely the band's own. No other host was checked, and so no oxide or nitride."], "members": [{"member": "Cl on a site of O", "HSE06": 7.6, "DD-r²SCAN": 7.9, "r²SCAN": 8.3}, {"member": "N on a site of O", "HSE06": 3.8, "DD-r²SCAN": 3.5, "r²SCAN": 3.3}], "agreement": {"margin": 0.7, "all methods": {"on_each_member's_sign": {"agree": 2, "disagree": 0}, "on_each_pair's_order": {"agree": 1, "disagree": 0}}, "DD-r²SCAN against HSE06": {"on_each_member's_sign": {"agree": 2, "disagree": 0}, "on_each_pair's_order": {"agree": 1, "disagree": 0}, "mean_difference": 0.0, "mean_absolute_difference_as_percent_of_the_mean_size": 5.3, "mean_absolute_difference_in_changes_between_members_as_percent_of_their_mean_size": 15.8}, "r²SCAN against HSE06": {"on_each_member's_sign": {"agree": 2, "disagree": 0}, "on_each_pair's_order": {"agree": 1, "disagree": 0}, "mean_difference": 0.1, "mean_absolute_difference_as_percent_of_the_mean_size": 10.5, "mean_absolute_difference_in_changes_between_members_as_percent_of_their_mean_size": 31.6}}}]}